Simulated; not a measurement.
{"title": "Ordered monolayers of R–Si(OH)₃ (R = phenyl) on hydroxylated monoclinic ZrO₂(-111), with 4.5 bridging OH per nm²", "method": "Plane-wave PAW DFT in VASP 6.6.1, at 0 K with no vibrations. rev-vdW-DF2 relaxed the structures, and r²SCAN+rVV10, optB88-vdW and BEEF-vdW are single points on those. The three vdW-DFs use VASP's recommended PAW datasets at 500 eV, and r²SCAN+rVV10 harder ones at 600 eV. The single points have real-space projectors, a dipole correction and on a metal a finer mesh of k-points than the relaxations. Smearing is Gaussian, of 0.15 eV on a metal and otherwise 0.03, and energies are extrapolated to none. At each density, rigid molecules with extended chains were packed from random starts, the learned potential PET-MAD-S with D3 relaxed and varied the best of those, and DFT relaxed the lowest few. The free molecule is the lowest of up to four conformers, with its chain extended.", "known_errors": "This kind of calculation missed our marks against measured monolayers, each of which was compared at its measured density, or else at the one with the lowest energy per molecule. For 33 layers the change of work function was off by 0.5 to 0.6 eV (69 to 87%, by the functional), mostly too negative, which is about as poor as guessing one value. Only 8 of those were measured from a clean face, and there rev-vdW-DF2 was off by 0.4 eV (56%). The tilts of 22 were off by 23° (109%), mostly too large. The thicknesses of 13 were off by 18%, and the densities of 18 by 19%, both mostly too small. The energies are unchecked. A second, harder search of 55 random layers found a packing over 0.1 eV lower for 3 of them, by up to 0.3 eV (16%). It moved their changes of work function, which depend strongly on the packing, by about 0.14 eV (12%) on average, and by up to 1.6 eV. Finer k-points moved 16 layers' energies by at most 0.02 eV (0.3% on average). The layer is a perfect crystal with at most three molecules in its cell, on a flat face. So small a cell can space the heads unevenly, which overstates a layer's crowding. A real layer has disordered chains, domains and pinholes, and may rebuild the face, as thiolates do on Cu, Ag and Au by binding adatoms. The search started from the stated form of the head, with acidic protons free to move, so another form may be lower. No barrier to forming the layer, or to its falling apart, was calculated. The energies leave out the entropy that a gas loses on binding, and any solvent, so they don't by themselves say which density forms. Its silanols aren't condensed with each other, as a real silane layer's partly are.", "face": {"name": "hydroxylated monoclinic ZrO₂(-111), with 4.5 bridging OH per nm²", "made": "The slab was cut from the bulk crystal, with 3 trilayers, of which the lowest is held. Water was split on it, at places that were sought with the learned potential PET-MAD and ranked in r²SCAN+rVV10. Its back has the same ending, which is held too. It keeps the lattice constants of r²SCAN+rVV10, and was relaxed again in each layer's own cell.", "caveat": "Every OH bridges two Zr, whereas half of those on the like face of HfO₂ are terminal, so the two differ in their sites as well as their cation."}, "molecule": {"formula": "C₆H₈O₃Si", "smiles": "O[Si](O)(O)c1ccccc1", "R": "phenyl"}, "equation": "O–H* + R–Si(OH)₃ → O–Si(OH)₂R* + H₂O", "notation": "* marks what is on the face, and a negative energy is downhill from the clean face and the gas. A tilt is from the face's normal, and the thickness runs from the clean face's highest atom to each molecule's highest, both other than H, and is averaged over the cell's molecules. The change of work function is that of the vacuum level over the face, against that under the slab. It leaves out band bending.", "layers": [{"molecules_per_nm²": 4.51, "area_per_molecule_Å²": 22.2, "molecules_in_the_cell": 2, "k_points": "3×3", "energy_of_the_equation_per_molecule_eV": {"rev-vdW-DF2": -1.33, "r²SCAN+rVV10": -1.42, "optB88-vdW": -1.57, "BEEF-vdW": -0.79}, "energy_per_area_in_rev-vdW-DF2_eV_per_nm²": -6.0, "change_of_work_function_eV": {"rev-vdW-DF2": -0.37, "r²SCAN+rVV10": -0.31, "optB88-vdW": -0.37, "BEEF-vdW": -0.32}, "tilt_of_each_tail_degrees": [32, 2], "thickness_Å": 5.6, "each_molecule's_bonds_to_the_face_Å": ["Si–O 1.65", "Si–O 1.62, O–Zr 2.32, O–Zr 2.62"], "packings_relaxed_with_the_potential": 80, "DFT's_other_packings_above_it_eV_per_molecule": [0.01, 0.01], "notes_on_the_results": {"doubts": ["One of the face's O has moved by 1.6 Å under the layer, and the values include that change of the face."]}}, {"molecules_per_nm²": 2.25, "area_per_molecule_Å²": 44.3, "molecules_in_the_cell": 1, "k_points": "3×3", "energy_of_the_equation_per_molecule_eV": {"rev-vdW-DF2": -1.76, "r²SCAN+rVV10": -1.85, "optB88-vdW": -1.96, "BEEF-vdW": -1.32}, "energy_per_area_in_rev-vdW-DF2_eV_per_nm²": -4.0, "change_of_work_function_eV": {"rev-vdW-DF2": -0.62, "r²SCAN+rVV10": -0.59, "optB88-vdW": -0.62, "BEEF-vdW": -0.58}, "tilt_of_each_tail_degrees": [54], "thickness_Å": 4.1, "each_molecule's_bonds_to_the_face_Å": ["Si–O 1.66, O–Zr 2.24, O–Zr 2.83"], "packings_relaxed_with_the_potential": 65, "DFT's_other_packings_above_it_eV_per_molecule": [0.01, 0.19], "doubts": ["Some of these results are doubtful; see the notes after them."], "notes_on_the_results": {"doubts": ["Protons moved as it relaxed. In each cell the molecules have given 1 to the face, where by the equation they give none. The values are of the relaxed structure.", "Protons have made water of 1 of the face's own O in each cell, which stays in the layer.", "One of the face's O has moved by 1.3 Å under the layer, and the values include that change of the face."]}}], "between_the_densities": {"molecules_per_nm²_with_the_lowest_energy_per_molecule": {"rev-vdW-DF2": 2.25, "r²SCAN+rVV10": 2.25, "optB88-vdW": 2.25, "BEEF-vdW": 2.25}, "one_density_is_within_0.05_eV_of_the_lowest_in_every_method": true, "energy_of_each_added_molecule_eV": {"from 2.25 to 4.51 per nm²": {"rev-vdW-DF2": -0.9, "r²SCAN+rVV10": -1.0, "optB88-vdW": -1.2, "BEEF-vdW": -0.3}}, "note": "An added molecule's energy is a small difference between two layers, which magnifies their errors several times."}, "structure_of_one_layer": {"molecules_per_nm²": 4.51, "cell_Å": [[6.32, 3.705, 0.0], [-5.65, 3.705, 0.0], [0.0, 0.0, 36.0]], "atoms_Å": ["O -0.31 2.76 1.40 held", "H 0.14 2.00 1.00 held", "O -4.02 3.33 1.66 held", "H 1.79 6.41 1.13 held", "O 5.01 4.13 2.31 held", "O 2.50 4.40 2.56 held", "O -1.50 4.38 2.63 held", "Zr -2.29 2.35 2.65 held", "Zr 3.74 2.63 3.04 held", "Zr 0.57 3.81 3.10 held", "O 1.75 2.01 3.18 held", "Zr 0.50 0.40 3.40 held", "O 0.24 5.85 3.74 held", "O -0.66 2.23 4.03 held", "O -3.40 3.07 4.24 held", "O 3.79 2.99 5.00", "O 1.03 3.90 5.33", "O 0.24 0.30 5.55", "Zr -0.11 5.74 5.87", "O -1.40 4.16 6.09", "Zr -0.27 2.32 6.19", "Zr -3.35 3.54 6.28", "O -2.24 1.72 6.40", "Zr 2.79 3.84 6.60", "O 1.79 1.85 6.88", "O 1.64 5.68 7.12", "O 4.57 2.95 7.48", "O -0.23 2.70 8.23", "O -3.07 3.64 8.49", "O 2.41 3.70 8.70", "Zr 1.50 1.73 9.05", "O 0.24 0.14 9.54", "Zr 2.02 5.72 9.28", "Zr 4.51 3.28 9.48", "Zr -1.28 3.55 9.84", "O -2.27 1.60 9.72", "O 0.07 5.15 9.65", "O -2.36 5.40 10.13", "O 0.64 2.67 10.84", "O -1.90 3.12 11.83", "Si 0.98 2.19 12.38", "O 0.36 0.64 12.57", "O 2.60 1.95 12.70", "C 0.52 3.28 13.82", "C -0.28 4.43 13.80", "C -0.74 5.01 14.98", "C -0.36 4.48 16.21", "C 0.51 3.39 16.26", "C 0.93 2.79 15.08", "H -0.60 0.50 12.34", "H 3.02 1.13 12.33", "H -0.56 4.87 12.84", "H -1.42 5.86 14.93", "H -0.74 4.93 17.14", "H 0.84 2.99 17.22", "H 1.59 1.92 15.13", "Si -2.79 1.88 12.37", "O -2.25 0.31 11.96", "O -4.29 2.05 11.60", "C -2.93 1.89 14.24", "C -2.05 1.09 15.00", "C -2.09 1.10 16.39", "C -3.00 1.92 17.06", "C -3.87 2.73 16.32", "C -3.84 2.70 14.93", "H -2.77 -0.46 12.38", "H -4.76 2.88 11.94", "H -1.31 0.46 14.50", "H -1.40 0.47 16.96", "H -3.03 1.94 18.15", "H -4.59 3.37 16.84", "H -4.54 3.33 14.38"]}, "run_times": ["rev-vdW-DF2 relaxation of a molecule in VASP, with the learned potential PET-MAD-S choosing the steps, 2 runs (18 atoms): 277 to 341 s each on 32 vCPUs (AMD EPYC).", "single points of a molecule in VASP, in rev-vdW-DF2, optB88-vdW, BEEF-vdW (18 atoms): 422 s on 32 vCPUs (AMD EPYC).", "single points of a molecule in VASP, in r²SCAN+rVV10 (18 atoms): 349 s on 32 vCPUs (Intel Xeon).", "rev-vdW-DF2 relaxation of a molecule in VASP, with the learned potential PET-MAD-S choosing the steps (3 atoms): 206 s on 8 vCPUs (AMD EPYC).", "single points of a molecule in VASP, in rev-vdW-DF2, optB88-vdW, BEEF-vdW (3 atoms): 410 s on 8 vCPUs (AMD EPYC).", "single points of a molecule in VASP, in r²SCAN+rVV10 (3 atoms): 295 s on 8 vCPUs (AMD EPYC).", "search over packings with the learned potential PET-MAD-S and D3 (72 atoms): 566 s on 32 vCPUs (AMD EPYC).", "rev-vdW-DF2 relaxation in VASP, with the learned potential PET-MAD-S choosing the steps, 6 runs (57 to 72 atoms): 399 to 804 s each on 32 vCPUs (AMD EPYC, Intel Xeon).", "rev-vdW-DF2 relaxation in VASP, with the learned potential PET-MAD-S choosing the steps, 3 runs (42 atoms): 589 to 1,198 s each on 16 vCPUs (AMD EPYC).", "single points in VASP, in rev-vdW-DF2, optB88-vdW, BEEF-vdW, 2 runs (57 to 72 atoms): 401 to 448 s each on 32 vCPUs (AMD EPYC, Intel Xeon).", "single points in VASP, in r²SCAN+rVV10, 3 runs (42 to 72 atoms): 494 to 645 s each on 32 vCPUs (AMD EPYC).", "single points in VASP, in rev-vdW-DF2, with spin, 2 runs (57 to 72 atoms): 471 to 900 s each on 32 vCPUs (AMD EPYC).", "single points in VASP, in rev-vdW-DF2, optB88-vdW, BEEF-vdW (42 atoms): 711 s on 16 vCPUs (Intel Xeon).", "search over packings with the learned potential PET-MAD-S and D3 (57 atoms): 480 s on 16 vCPUs (AMD EPYC)."]}